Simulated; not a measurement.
{"property": "energy of slip along a plane", "host": "InN", "host_structure": "wurtzite", "slip": "slip by 1/3[-1 2 -1 0] on (1 0 -1 0)", "condition": "+2% of biaxial strain", "series": ["The slip by 1/3[-1 2 -1 0] on (1 0 -1 0) in wurtzite InN, by biaxial strain"], "definition": "It's the generalised stacking-fault energy: the excess over the perfect crystal, for each unit of area, as the crystal above a plane slips on that below. Its highest value is the unstable fault energy, and isn't a dislocation's Peierls barrier. On the straight path the atoms and the cell relax only along the normal. Its second half mirrors its first. No atom relaxes along the vector, and the plane keeps its smallest cell, so a lower route may exist. Where the plane has unlike gaps between its layers of atoms, the curve is for one of them, which the structure shows. The strain lies in the fault's plane, and the crystal is free along the normal.", "method": "r²SCAN, with plane waves and PAW, in a leaning periodic cell of 28 atoms with no vacuum, and one slip plane in its 21 Å. The learned potential PET-MAD mapped 143 shifts, up to 1.2 Å to either side of the straight path, in the unstrained neutral crystal. It found no route over 4% lower, and r²SCAN's top fell by under 2% when it was shaken and freed sideways. The plane waves faded out smoothly about a cutoff of 510 eV, with Gaussian smearing of 0.05 eV, and energies are taken to zero width. It was relaxed on 8×5×1 k-points, and its energy is on 13×8×1. The DFT code's search for lower electronic states ran on each final structure, and included magnetic ones. HSE06, PBEsol and LDA repeated the highest points as single points on r²SCAN's structures, at 480, 480 and 480 eV. The structures were scaled by 0.998 for PBEsol and 0.988 for LDA, which brings the pure host to that functional's own volume. HSE06 took the coarser mesh, and its energies add r²SCAN's change from that to the finer one. There is no spin–orbit coupling, and no vibration or temperature. Neighbours are listed out to 2.64 Å, or to 1.22 times the nearest one's distance if that is more.", "known_errors": "The energy of slip hasn't been checked against measurements. Cells half as long again moved six curves' tops by 0.3% on average. A search on a wider grid, with about four times the points, found no lower unbroken path for any of 20 curves drawn at random. The effect of strain or of carriers hasn't been checked against measurements.", "doubts": ["Some of these results are doubtful; see the notes after them."], "geometry_r2SCAN": {"vector_in_the_printed_cells_ang": [-3.618, 0.0, 0.0], "its_length_ang": 3.618, "gap_between_the_atomic_planes_ang": 2.033}, "straight_path": {"highest_energy_mJ_per_m2": {"r2SCAN": 1653, "HSE06": 1786, "PBEsol": 1557, "LDA": 1640}, "agreement": "The methods agree on the sign. They span 229, or 14% of their mean size.", "its_share_of_the_vector": 0.5, "steepest_slope_r2SCAN_GPa": 15.11, "curve_r2SCAN": {"share_of_the_vector": [0.071, 0.143, 0.214, 0.286, 0.357, 0.429, 0.5], "energy_mJ_per_m2": [54.4, 230, 514, 880, 1260, 1548, 1653], "restoring_stress_GPa": [4.54, 8.98, 12.86, 15.03, 13.66, 7.98, 0.0], "expansion_along_the_normal_ang": [0.0, 0.01, 0.03, 0.06, 0.1, 0.14, 0.16], "gap_on_the_mesh_eV": [0.83, 0.78, 0.73, 0.67, 0.61, 0.57, 0.56], "shortest_distance_across_the_plane_ang": ["N–In 2.18", "N–In 2.20", "N–In 2.25", "N–In 2.34", "N–In 2.47", "N–In 2.64", "N–In 2.82"]}, "at_the_highest_point_r2SCAN": {"on_the_coarser_mesh_mJ_per_m2": 1657, "nearest_inequivalent_atoms": [{"element": "N", "height_ang": -4.12, "neighbours_ang": "1 In at 2.173, 2 In at 2.180, 1 In at 2.192", "bader_charge_e": -1.54}, {"element": "In", "height_ang": -4.12, "neighbours_ang": "1 N at 2.164, 2 N at 2.178, 1 N at 2.192", "bader_charge_e": 1.54}, {"element": "N", "height_ang": -2.09, "neighbours_ang": "1 In at 2.164, 1 In at 2.192, 2 In at 2.202", "bader_charge_e": -1.5}, {"element": "In", "height_ang": -2.07, "neighbours_ang": "1 N at 2.173, 1 N at 2.192, 2 N at 2.234", "bader_charge_e": 1.49}, {"element": "In", "height_ang": -1.06, "neighbours_ang": "1 N at 2.194, 2 N at 2.202", "bader_charge_e": 1.5}, {"element": "N", "height_ang": -0.98, "neighbours_ang": "1 In at 2.194, 2 In at 2.234", "bader_charge_e": -1.5}], "cell_ang": [[3.619, 0.0, 0.0], [0.0, 5.836, 0.0], [0.0, 0.0, 21.294]], "atoms_ang": ["In 0.000 5.833 0.927", "N 0.000 3.640 0.932", "N 1.809 0.722 1.902", "In 1.809 2.914 1.904", "In 1.809 5.833 3.949", "N 1.809 3.640 3.948", "N 0.000 0.722 4.925", "In 0.000 2.914 4.920", "In 0.000 5.833 6.973", "N 0.000 3.640 6.959", "N 1.809 0.722 8.064", "In 1.809 2.914 7.983", "In 0.000 5.833 10.106", "N 0.000 3.640 10.024", "N 1.809 0.722 11.130", "In 1.809 2.914 11.115", "In 1.809 5.833 13.169", "N 1.809 3.640 13.164", "N 0.000 0.722 14.141", "In 0.000 2.914 14.140", "In 0.000 5.833 16.185", "N 0.000 3.640 16.187", "N 1.809 0.722 17.157", "In 1.809 2.914 17.162", "In 1.809 5.833 19.202", "N 1.809 3.640 19.208", "N 0.000 0.722 20.175", "In 0.000 2.914 20.181"]}}, "perfect_crystal_r2SCAN": {"space_group": "P6_3mc (186)", "unstrained_cell_to_which_the_indices_refer": {"a_ang": 3.548, "b_ang": 3.548, "c_ang": 5.722, "alpha": 90.0, "beta": 90.0, "gamma": 120.0}, "bulk_modulus_at_fixed_shape_and_sites_GPa": 140, "unstrained_gap_eV": 0.08, "stress_xx_yy_zz_GPa_tension_positive": [4.1, 4.8, 0.0], "atoms": [{"element": "In", "neighbours_ang": "1 N at 2.171, 2 N at 2.179, 1 N at 2.192", "bader_charge_e": 1.54}, {"element": "N", "neighbours_ang": "1 In at 2.171, 2 In at 2.179, 1 In at 2.192", "bader_charge_e": -1.54}]}, "notes_on_the_results": {"doubts": ["In HSE06 the DFT code warned of gap_may_close. That is a numerical caution on a cell with little or no gap, and not a finding."]}, "run_times": ["r²SCAN relaxation of the perfect crystal, in the DFT code (4 atoms): 14 s on 8 vCPUs (AMD EPYC).", "a search of paths of slip on the learned potential PET-MAD (16 atoms): 24 s on 16 vCPUs (AMD EPYC).", "r²SCAN single points of the perfect crystal, in the DFT code (28 atoms): 719 s on 8 vCPUs (Intel Xeon).", "r²SCAN relaxations and single points along a slip, in the DFT code, 8 runs (28 atoms): 65 to 209 s each on 16 vCPUs (AMD EPYC, Intel Xeon, Intel Xeon 6975P-C, Intel Xeon Platinum 8375C).", "HSE06 single points on r²SCAN's structures, in the DFT code (28 atoms): 608 s on 16 vCPUs (Intel Xeon).", "PBEsol search for the perfect crystal's volume, in the DFT code (4 atoms): 5 s on 8 vCPUs (AMD EPYC).", "PBEsol single points on r²SCAN's structures, in the DFT code (28 atoms): 140 s on 16 vCPUs (Intel Xeon).", "LDA search for the perfect crystal's volume, in the DFT code (4 atoms): 6 s on 8 vCPUs (AMD EPYC).", "LDA single points on r²SCAN's structures, in the DFT code (28 atoms): 81 s on 16 vCPUs (AMD EPYC)."]}